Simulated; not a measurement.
{"series": "Au clusters on monolayer MoS₂", "what_changes": "the number of atoms", "about": "These values are gathered from the members' own records, and the series may have further members that aren't given here. A pair of members is compared in the methods that have both. The methods disagree on it if two put it in opposite orders, each by more than any stated margin, and it's otherwise too close to tell if one is within that margin. Signs are counted likewise. A percentage is null where the mean size is within the margin. Agreement between methods doesn't show that they're right.", "quantities": [{"quantity": "heaped less flat, for the whole cluster (positive if flat is lower), in eV", "methods_and_checks": ["Slab DFT in our DFT code, on the lowest flat and heaped clusters that a search with learned potentials and DFT found. Each semilocal method relaxed those, and any hybrid's or VASP's values are single points. A positive binding is a gain. One that breaks or much stretches a bond of the slab counts as reacted, and is used only where no other was found, or where most clusters react. A cluster is heaped if an atom sits on top of others, or stands over 1.2 Å above one and clearly further from the slab, so an upright one counts. Any other is called flat, and can be tilted, puckered or even three-dimensional. Either may be a saddle. This method missed our own marks against measurements. In r²SCAN+rVV10, dimers' binding on metals had a median error of 47% (0.09 eV; always guessing the measured median gives 34%), too strong in 6 of 14, with the right sign in 10 of 11 changes over 0.1 eV. Lone atoms' binding, nearly all on metals, had a median error of 26% (0.53 eV; always guessing the measured median gives 15%), too strong in 21 of 26, with the right sign in 48 of 62 changes over 0.1 eV. Whether the flat cluster of six is the lower gave the observed wetting in 50 of 59 pairs, and wrongly said 'wets' in 9 and 'does not wet' in 0, while guessing that metals alone are wetted gets 50. No nitride, silica or passivated face was among these. The search can miss a form's lowest cluster, and the slab, its mesh or a sheet's cell can be too small. A search of twice the effort from another seed, on 25 random pairs whose surface mostly stays intact, ended over 0.1 eV lower for 8 of 129 structures and as much higher for 1 (by at most 1.2 eV, or 11% of that one's binding against free atoms). It found 6 forms that the first hadn't, and missed 3. With a denser mesh (and a metal one layer thicker) or a wider sheet, the binding per atom of 12 clusters of four against free atoms moved by at most 0.09 eV (2%). Heaped less flat moved by at most 0.11 eV (10% of its mean size), but for one case whose new search missed the lowest heap, by 2.0 eV."], "members": [{"member": "2 atoms", "r²SCAN+rVV10": -0.41, "PBEsol": -0.37, "rev-vdW-DF2": -0.42, "HSE06+D3(BJ)": -0.32}, {"member": "5 atoms", "note": "Its flat form's atoms differ in height by 1.1 Å, so that form isn't a level layer. Its own record lists doubts.", "r²SCAN+rVV10": -0.29, "PBEsol": -0.33, "rev-vdW-DF2": -0.3}, {"member": "6 atoms", "note": "Its flat form's atoms differ in height by 1.1 Å, so that form isn't a level layer. Its own record lists doubts.", "r²SCAN+rVV10": -0.11, "PBEsol": -0.26, "rev-vdW-DF2": -0.14, "HSE06+D3(BJ)": 0.22}], "agreement": {"margin": 0.05, "all methods": {"on_each_member's_sign": {"agree": 2, "disagree": 1}, "on_each_pair's_order": {"agree": 2, "disagree": 0, "too_close_to_tell": 1}}, "PBEsol against r²SCAN+rVV10": {"on_each_member's_sign": {"agree": 3, "disagree": 0}, "on_each_pair's_order": {"agree": 2, "disagree": 0, "too_close_to_tell": 1}, "mean_difference": -0.05, "mean_absolute_difference_as_percent_of_the_mean_size": 28.4, "mean_absolute_difference_in_changes_between_members_as_percent_of_their_mean_size": 63.3}, "rev-vdW-DF2 against r²SCAN+rVV10": {"on_each_member's_sign": {"agree": 3, "disagree": 0}, "on_each_pair's_order": {"agree": 3, "disagree": 0}, "mean_difference": -0.0167, "mean_absolute_difference_as_percent_of_the_mean_size": 6.2, "mean_absolute_difference_in_changes_between_members_as_percent_of_their_mean_size": 6.7}, "HSE06+D3(BJ) against r²SCAN+rVV10": {"on_each_member's_sign": {"agree": 1, "disagree": 1}, "on_each_pair's_order": {"agree": 1, "disagree": 0}, "mean_difference": 0.21, "mean_absolute_difference_as_percent_of_the_mean_size": 80.8, "mean_absolute_difference_in_changes_between_members_as_percent_of_their_mean_size": 80.0}}}, {"quantity": "binding of the last atom, against a lone adatom, in eV", "methods_and_checks": ["Slab DFT in our DFT code, on the lowest flat and heaped clusters that a search with learned potentials and DFT found. Each semilocal method relaxed those, and any hybrid's or VASP's values are single points. A positive binding is a gain. One that breaks or much stretches a bond of the slab counts as reacted, and is used only where no other was found, or where most clusters react. A cluster is heaped if an atom sits on top of others, or stands over 1.2 Å above one and clearly further from the slab, so an upright one counts. Any other is called flat, and can be tilted, puckered or even three-dimensional. Either may be a saddle. This method missed our own marks against measurements. In r²SCAN+rVV10, dimers' binding on metals had a median error of 47% (0.09 eV; always guessing the measured median gives 34%), too strong in 6 of 14, with the right sign in 10 of 11 changes over 0.1 eV. Lone atoms' binding, nearly all on metals, had a median error of 26% (0.53 eV; always guessing the measured median gives 15%), too strong in 21 of 26, with the right sign in 48 of 62 changes over 0.1 eV. Whether the flat cluster of six is the lower gave the observed wetting in 50 of 59 pairs, and wrongly said 'wets' in 9 and 'does not wet' in 0, while guessing that metals alone are wetted gets 50. No nitride, silica or passivated face was among these. The search can miss a form's lowest cluster, and the slab, its mesh or a sheet's cell can be too small. A search of twice the effort from another seed, on 25 random pairs whose surface mostly stays intact, ended over 0.1 eV lower for 8 of 129 structures and as much higher for 1 (by at most 1.2 eV, or 11% of that one's binding against free atoms). It found 6 forms that the first hadn't, and missed 3. With a denser mesh (and a metal one layer thicker) or a wider sheet, the binding per atom of 12 clusters of four against free atoms moved by at most 0.09 eV (2%). Heaped less flat moved by at most 0.11 eV (10% of its mean size), but for one case whose new search missed the lowest heap, by 2.0 eV."], "members": [{"member": "2 atoms", "r²SCAN+rVV10": 1.92, "PBEsol": 2.06, "rev-vdW-DF2": 1.89, "HSE06+D3(BJ)": 1.83}, {"member": "3 atoms", "r²SCAN+rVV10": 1.25, "PBEsol": 1.28, "rev-vdW-DF2": 1.07}, {"member": "4 atoms", "r²SCAN+rVV10": 1.96, "PBEsol": 2.04, "rev-vdW-DF2": 1.87}, {"member": "5 atoms", "note": "Its flat form's atoms differ in height by 1.1 Å, so that form isn't a level layer. Its own record lists doubts.", "r²SCAN+rVV10": 1.47, "PBEsol": 1.54, "rev-vdW-DF2": 1.28}, {"member": "6 atoms", "note": "Its flat form's atoms differ in height by 1.1 Å, so that form isn't a level layer. Its own record lists doubts.", "r²SCAN+rVV10": 2.25, "PBEsol": 2.36, "rev-vdW-DF2": 2.11}], "agreement": {"margin": 0.05, "all methods": {"on_each_member's_sign": {"agree": 5, "disagree": 0}, "on_each_pair's_order": {"agree": 9, "disagree": 0, "too_close_to_tell": 1}}, "PBEsol against r²SCAN+rVV10": {"on_each_member's_sign": {"agree": 5, "disagree": 0}, "on_each_pair's_order": {"agree": 9, "disagree": 0, "too_close_to_tell": 1}, "mean_difference": 0.086, "mean_absolute_difference_as_percent_of_the_mean_size": 4.9, "mean_absolute_difference_in_changes_between_members_as_percent_of_their_mean_size": 10.4}, "rev-vdW-DF2 against r²SCAN+rVV10": {"on_each_member's_sign": {"agree": 5, "disagree": 0}, "on_each_pair's_order": {"agree": 9, "disagree": 0, "too_close_to_tell": 1}, "mean_difference": -0.126, "mean_absolute_difference_as_percent_of_the_mean_size": 7.1, "mean_absolute_difference_in_changes_between_members_as_percent_of_their_mean_size": 16.5}}}, {"quantity": "energy per atom over the bulk metal, in eV", "methods_and_checks": ["Slab DFT in our DFT code, on the lowest flat and heaped clusters that a search with learned potentials and DFT found. Each semilocal method relaxed those, and any hybrid's or VASP's values are single points. A positive binding is a gain. One that breaks or much stretches a bond of the slab counts as reacted, and is used only where no other was found, or where most clusters react. A cluster is heaped if an atom sits on top of others, or stands over 1.2 Å above one and clearly further from the slab, so an upright one counts. Any other is called flat, and can be tilted, puckered or even three-dimensional. Either may be a saddle. This method missed our own marks against measurements. In r²SCAN+rVV10, dimers' binding on metals had a median error of 47% (0.09 eV; always guessing the measured median gives 34%), too strong in 6 of 14, with the right sign in 10 of 11 changes over 0.1 eV. Lone atoms' binding, nearly all on metals, had a median error of 26% (0.53 eV; always guessing the measured median gives 15%), too strong in 21 of 26, with the right sign in 48 of 62 changes over 0.1 eV. Whether the flat cluster of six is the lower gave the observed wetting in 50 of 59 pairs, and wrongly said 'wets' in 9 and 'does not wet' in 0, while guessing that metals alone are wetted gets 50. No nitride, silica or passivated face was among these. The search can miss a form's lowest cluster, and the slab, its mesh or a sheet's cell can be too small. A search of twice the effort from another seed, on 25 random pairs whose surface mostly stays intact, ended over 0.1 eV lower for 8 of 129 structures and as much higher for 1 (by at most 1.2 eV, or 11% of that one's binding against free atoms). It found 6 forms that the first hadn't, and missed 3. With a denser mesh (and a metal one layer thicker) or a wider sheet, the binding per atom of 12 clusters of four against free atoms moved by at most 0.09 eV (2%). Heaped less flat moved by at most 0.11 eV (10% of its mean size), but for one case whose new search missed the lowest heap, by 2.0 eV."], "members": [{"member": "2 atoms", "r²SCAN+rVV10": 1.82, "PBEsol": 1.72, "rev-vdW-DF2": 1.52}, {"member": "3 atoms", "r²SCAN+rVV10": 1.72, "PBEsol": 1.63, "rev-vdW-DF2": 1.48}, {"member": "4 atoms", "r²SCAN+rVV10": 1.49, "PBEsol": 1.4, "rev-vdW-DF2": 1.26}, {"member": "5 atoms", "note": "Its flat form's atoms differ in height by 1.1 Å, so that form isn't a level layer. Its own record lists doubts.", "r²SCAN+rVV10": 1.46, "PBEsol": 1.36, "rev-vdW-DF2": 1.24}, {"member": "6 atoms", "note": "Its flat form's atoms differ in height by 1.1 Å, so that form isn't a level layer. Its own record lists doubts.", "r²SCAN+rVV10": 1.3, "PBEsol": 1.2, "rev-vdW-DF2": 1.1}], "agreement": {"margin": 0.04, "all methods": {"on_each_member's_sign": {"agree": 5, "disagree": 0}, "on_each_pair's_order": {"agree": 8, "disagree": 0, "too_close_to_tell": 2}}, "PBEsol against r²SCAN+rVV10": {"on_each_member's_sign": {"agree": 5, "disagree": 0}, "on_each_pair's_order": {"agree": 9, "disagree": 0, "too_close_to_tell": 1}, "mean_difference": -0.096, "mean_absolute_difference_as_percent_of_the_mean_size": 6.2, "mean_absolute_difference_in_changes_between_members_as_percent_of_their_mean_size": 2.3}, "rev-vdW-DF2 against r²SCAN+rVV10": {"on_each_member's_sign": {"agree": 5, "disagree": 0}, "on_each_pair's_order": {"agree": 8, "disagree": 0, "too_close_to_tell": 2}, "mean_difference": -0.238, "mean_absolute_difference_as_percent_of_the_mean_size": 15.3, "mean_absolute_difference_in_changes_between_members_as_percent_of_their_mean_size": 16.9}}}]}